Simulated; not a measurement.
{"film": "amorphous In–Ga–Zn oxide (In:Ga:Zn = 4:2:3)", "defect": "one H in an oxygen vacancy", "series": "Single H atoms in oxygen vacancies in amorphous In–Ga–Zn oxide (In:Ga:Zn = 4:2:3), from site to site", "method": "Plane-wave PAW DFT in our DFT code, at the one k-point (¼, ¼, ¼) and at the film's own fixed lattice. r²SCAN found the structures, with the middle of a smooth cutoff at 330 eV in the searches and then at 540 eV. HSE06, DD-PBE0 and HISS are single points at those structures, at 510 eV. DD-PBE0 has 1/ε∞ = 0.267 of exact exchange, by the film's calculated ε∞, and HISS is a double range-separated hybrid. An even number of electrons was relaxed without spin, and then tested for a lower magnetic state in r²SCAN, but in the hybrids only at saddles with a narrow gap. \"HSE06, relaxed\" is no single point, but has each structure converged again in HSE06. At each charge DFT relaxed starting structures about the site, and for a full shell that stayed there a learned potential proposed more. The lowest form at the site was taken, which needn't be the lowest in the cell. Where hops were searched, it then settled, step by step, into any lower minimum that it reaches with its electrons kept, either over less than 0.2 eV or, if that minimum is no hop away, by a way no higher than its lowest hop. Values are for the settled form unless they say otherwise. Only forms with the H on metal were searched, and a hydroxyl beside trapped electrons may lie lower. Further electrons count as the defect's if a metal within 4.2 Å of the H has a good share of them, so their trap may be a new bond beside it. Some starts at −1 moved metals or an O by 1 to 3 Å to make room for one, and how fast such a form arises is unknown. The learned potential followed up only the first round of those starts, and only where that gave a new or lower form. A hop moves an O or H by over 1.5 Å to another site, or changes what an H is bonded to. It keeps any trapped electrons at every minimum and saddle on its way, and in r²SCAN has a barrier back of at least 0.15 eV. Its barrier is r²SCAN's highest saddle over the start, with no zero-point energy or correction for images. Where it has several, those within 0.1 eV of that one were tested too, and some lower ones, as where its prefactor is large. Its rate adds the waiting time over any of them that lengthens the wait by a quarter or more in some method. An untested one may still be the slowest. A rate is along that one way, and counts no time in any minimum but the start. A hop's end may fall further. A single hop may be undone, so these aren't the activation energies of diffusion. Climbing-image nudged elastic bands (NEBs) ran towards the likeliest neighbouring minima. A saddle was sought at each hump, and any that converged was relaxed down both sides, until saddles, or NEBs with no hump, joined the two ends, or a few rounds had run. The lowest hops found are given, with each sort of end in turn. Rates are from harmonic transition-state theory with quantum modes and no thermal expansion, times Skodje and Truhlar's tunnelling factor for a parabolic barrier. A prefactor is one saddle's rate divided by exp(−barrier/kT), so it includes the zero-point energy, which the barrier leaves out. Every method's rate has r²SCAN's prefactor, in which any other mode within 15 cm⁻¹ of zero counts as 15. The modes are the whole cell's, at the lower cutoff. Structures and charges are r²SCAN's. In, Ga and Zn count as bonded to O within 2.65, 2.35 and 2.5 Å, and to H within 2.45, 2.2 and 2.25. A bond to O is broken or made if it passes that by 0.15 Å on both sides. Coordinates are in Å from the O, the vacant site, the H or the middle of two H.", "film's_making": "The film is modelled by 6 cubic, periodic and stoichiometric cells of 168 atoms, with no surface and no hydrogen of their own. A learned potential cooled each from a melt, at 10 K/ps from 1,900 to 700 K, at no pressure. 2 more of this film's cells were dropped for beginning to crystallise. r²SCAN relaxed the cells to zero pressure, though a cube keeps a shear stress of about 1 GPa, and aged them: it put a vacancy (neutral, and +2) or a proton at each O, or a hydride beside each metal atom, relaxed, undid that and relaxed again, and kept any form that was over 0.04 eV lower with no O–O or metal–metal bond. A wider search can still find lower ones. A sputtered or ALD film isn't made so, and its structure may differ.", "known_errors": "At 34 sites r²SCAN's search was repeated with twice the effort and another seed. Of their 50 lowest barriers, 37 stayed within 0.05 eV. The rest moved by a median of 24%, and three several-fold, mostly as the defect began in another form. At the full cutoff and with opposite finite differences, 12 hops' r²SCAN prefactors moved by 0.08 of a decade (root mean square; 20%), but the harmonic approximation itself wasn't tested. Converged again in cells eight times as large, in r²SCAN at the lower cutoff, 61 barriers moved by 0.10 eV (root mean square; 12% of their mean), and most where the defect rearranges the film widely. Nine more had saddles whose filled level lay over r²SCAN's conduction edge or within 0.3 eV of it, and at least four of those ionised. Even with their electrons kept at the defect, the nine fell by 25% on average (17% in HSE06 at those structures), and two by over 75%. At the same structures, 31 r²SCAN barriers differed in VASP by 0.05 eV (root mean square; 6%). Against the RPA at the same structures, 36 barriers of defects with H were on average 12% lower in r²SCAN, and 7 to 8% in HSE06 and DD-PBE0, while HISS's scattered by 12%. For 24 of bare vacancies, the root mean square difference was 5% in HSE06 and DD-PBE0, 10% in r²SCAN and 14% in HISS.", "lab_check": "We found no measured barrier or rate that is known to be this defect's, so these values are unchecked. Models of films' anneals and transistors' drift that were built on like calculations have missed their tests against measurements.", "cell": {"atoms": "In32 Ga16 Zn24 O96", "side_Å": 12.83, "film's_density_g/cm³": 6.04}, "site": "cell 1, site 167 (In2Ga), an O that was chosen at random, apart from its cell's others", "charges": [{"charge": "+1", "start": {"vacant_O_site_in_the_perfect_film": {"its_metals_(and_how_many_O_each_has)": "Ga at 1.84 Å (4 O), In at 2.08 Å (5 O), In at 2.09 Å (6 O)", "Bader_charge_e": -1.3, "electron's_potential_energy_over_the_mean_at_O_eV": -0.24}, "hydrogen_is": "H on metal", "hydrogen": [{"nearest_O_Å": 2.659, "its_metals": "Ga at 1.64 Å (3 O), In at 1.92 Å (5 O)", "Bader_charge_e": -0.45}]}, "search": "53 relaxations at neighbouring places, 36 NEBs and 42 saddles", "hops": [{"hop": "from H on metal to a hydroxyl", "saddles_on_the_way": 1, "H_moves_Å": [2.22], "film's_change": {"furthest_move": "Zn by 0.60 Å", "move_over_0.5_Å": "1 Zn"}, "saddle": {"its_unstable_mode_moves_most": "H", "hydrogen": [{"nearest_O_Å": 1.431, "next_O_Å": 2.62, "between_those_O_Å": 3.03, "nearest_O's_metals": "In at 2.06 Å (4 O), In at 2.13 Å (5 O), Zn at 2.14 Å (5 O)", "its_metals": "Ga at 1.91 Å (3 O), In at 2.11 Å (5 O)", "Bader_charge_e": -0.07}], "atoms_within_3.5_Å_of_the_moving_H_xyz": "H 0.00 0.00 0.00; O -0.39 0.89 1.06; Ga 1.54 -0.21 -1.12; In -1.05 -1.62 -0.85; O 2.53 0.65 0.24; In 0.72 -0.04 2.53; In -0.55 2.64 -0.14; O -2.40 -1.09 1.01; O -0.96 1.78 -1.99; Zn -2.50 0.81 1.40; O 1.57 0.63 -2.79; O -0.07 -1.96 2.74; O -2.98 -0.41 -1.51; O -0.72 -1.42 -3.00; O 2.65 -1.64 -1.36; O -2.65 2.18 0.07; O 0.63 -3.30 -0.71", "imaginary_wavenumber_cm⁻¹": 1219}, "end": {"hydrogen_is": "a hydroxyl", "hydrogen": [{"nearest_O_Å": 0.996, "next_O_Å": 1.65, "between_those_O_Å": 2.61, "nearest_O's_metals": "In at 2.08 Å (5 O), In at 2.14 Å (5 O)", "Bader_charge_e": 0.6}], "trapped_electrons": {"of_the_highest_filled_level": "Ga with 3 O has 18% (and gains 0.59 e), In with 5 O has 17% (and gains 0.59 e)", "closest_of_those_metals": "Ga–In at 2.67 Å, against 3.45 in the perfect film"}}, "end_over_the_start_eV": {"r²SCAN": -0.02, "HSE06": -0.13, "DD-PBE0": -0.12, "HISS": 0.0, "HSE06, relaxed": -0.14}, "barrier_eV": {"r²SCAN": 0.81, "HSE06": 0.84, "DD-PBE0": 0.86, "HISS": 1.07, "HSE06, relaxed": 0.84}, "barrier's_range_across_methods": {"eV": 0.26, "percent_of_their_mean": 30}, "zero-point_change_eV": -0.1, "rates": {"100 °C": {"prefactor_THz": 600.0, "log10_of_the_rate_per_second": {"r²SCAN": 3.9, "HSE06": 3.5, "DD-PBE0": 3.1, "HISS": 0.4, "HSE06, relaxed": 3.5}, "range_in_decades": 3.5, "H's_rate_over_D's": 3.8}, "250 °C": {"prefactor_THz": 190.0, "log10_of_the_rate_per_second": {"r²SCAN": 6.5, "HSE06": 6.2, "DD-PBE0": 5.9, "HISS": 4.0, "HSE06, relaxed": 6.2}, "range_in_decades": 2.5, "H's_rate_over_D's": 2.2}, "400 °C": {"prefactor_THz": 120.0, "log10_of_the_rate_per_second": {"r²SCAN": 8.0, "HSE06": 7.8, "DD-PBE0": 7.6, "HISS": 6.1, "HSE06, relaxed": 7.8}, "range_in_decades": 2.0, "H's_rate_over_D's": 1.8}}}, {"hop": "from H on metal to a hydroxyl", "saddles_on_the_way": 2, "H_moves_Å": [1.6], "film's_change": {"furthest_move": "In by 1.44 Å", "move_over_0.5_Å": "3 In", "bonds_broken": "2 In–O", "bonds_made": "5 In–O"}, "saddle": {"its_unstable_mode_moves_most": "H", "hydrogen": [{"nearest_O_Å": 1.44, "next_O_Å": 2.64, "between_those_O_Å": 3.15, "nearest_O's_metals": "Ga at 1.91 Å (5 O), In at 2.17 Å (6 O), In at 2.25 Å (6 O)", "its_metals": "Ga at 1.87 Å (3 O), In at 2.13 Å (5 O)", "Bader_charge_e": -0.12}], "atoms_within_3.5_Å_of_the_moving_H_xyz": "H 0.00 0.00 0.00; O -0.59 1.16 -0.62; Ga 1.79 -0.42 -0.30; In -0.91 -1.92 0.09; O -0.44 -1.67 -2.00; In -0.24 2.42 1.10; In -0.20 0.31 -2.67; O 1.85 0.46 -1.91; O 2.52 0.44 1.22; Ga -2.49 1.17 -0.72; O -2.79 -0.67 -0.44; In 1.03 -0.66 2.68; O -0.16 1.05 2.77; O -2.04 -1.17 2.07; O -2.37 1.95 1.16; O 2.84 -1.88 -0.49; Zn -2.18 0.70 2.63", "imaginary_wavenumber_cm⁻¹": 1249}, "end": {"hydrogen_is": "a hydroxyl", "hydrogen": [{"nearest_O_Å": 0.983, "next_O_Å": 2.61, "between_those_O_Å": 2.9, "nearest_O's_metals": "Ga at 1.96 Å (5 O), In at 2.26 Å (6 O), In at 2.33 Å (6 O)", "Bader_charge_e": 0.49}], "trapped_electrons": {"of_the_highest_filled_level": "In with 5 O has 10% (and gains 0.54 e), Ga with 3 O has 9% (and gains 0.50 e)", "closest_of_those_metals": "In–Ga at 2.97 Å, against 3.45 in the perfect film"}}, "end_over_the_start_eV": {"r²SCAN": 0.29, "HSE06": 0.25, "DD-PBE0": 0.28, "HISS": 0.57, "HSE06, relaxed": 0.25}, "barrier_eV": {"r²SCAN": 1.06, "HSE06": 1.17, "DD-PBE0": 1.21, "HISS": 1.57, "HSE06, relaxed": 1.17}, "barrier's_range_across_methods": {"eV": 0.5, "percent_of_their_mean": 41}, "zero-point_change_eV": -0.12, "rates": {"100 °C": {"prefactor_THz": 1000.0, "log10_of_the_rate_per_second": {"r²SCAN": 0.7, "HSE06": -0.7, "DD-PBE0": -1.4, "HISS": -6.1, "HSE06, relaxed": -0.8}, "range_in_decades": 6.8, "H's_rate_over_D's": 3.9}, "250 °C": {"prefactor_THz": 270.0, "log10_of_the_rate_per_second": {"r²SCAN": 4.2, "HSE06": 3.2, "DD-PBE0": 2.7, "HISS": -0.6, "HSE06, relaxed": 3.2}, "range_in_decades": 4.9, "H's_rate_over_D's": 2.2}, "400 °C": {"prefactor_THz": 170.0, "log10_of_the_rate_per_second": {"r²SCAN": 6.3, "HSE06": 5.5, "DD-PBE0": 5.1, "HISS": 2.5, "HSE06, relaxed": 5.5}, "range_in_decades": 3.8, "H's_rate_over_D's": 1.8}}}, {"hop": "from H on metal to a hydroxyl", "saddles_on_the_way": 3, "H_moves_Å": [2.48], "film's_change": {"furthest_move": "In by 1.11 Å", "move_over_0.5_Å": "1 In and 3 O", "bonds_broken": "2 In–O and 1 Zn–O", "bonds_made": "2 In–O"}, "saddle": {"its_unstable_mode_moves_most": "H", "hydrogen": [{"nearest_O_Å": 1.618, "its_metals": "Ga at 1.82 Å (3 O), In at 1.93 Å (4 O)", "Bader_charge_e": -0.17}], "atoms_within_3.5_Å_of_the_moving_H_xyz": "H 0.00 0.00 0.00; O -0.38 -0.33 -1.54; Ga 1.64 0.74 0.33; In -0.71 -0.63 1.68; O 0.75 -2.38 1.01; O 1.70 1.69 -1.25; In -0.37 1.65 -2.11; O 2.74 -0.70 0.14; O -0.89 2.78 -0.35; O -3.23 0.79 0.03; O -0.49 1.89 2.77; O 2.44 1.63 1.76; O -1.79 -2.43 1.72; Ga 2.49 -1.92 1.48; In -1.33 -1.81 -2.67", "imaginary_wavenumber_cm⁻¹": 970}, "end": {"hydrogen_is": "a hydroxyl", "hydrogen": [{"nearest_O_Å": 0.967, "next_O_Å": 2.6, "between_those_O_Å": 3.46, "nearest_O's_metals": "In at 2.16 Å (6 O), In at 2.18 Å (6 O)", "Bader_charge_e": 0.54}], "trapped_electrons": {"of_the_highest_filled_level": "In with 4 O has 16% (and gains 0.69 e), Ga with 3 O has 13% (and gains 0.52 e)", "closest_of_those_metals": "In–Ga at 2.73 Å, against 3.45 in the perfect film"}}, "end_over_the_start_eV": {"r²SCAN": -0.46, "HSE06": -0.65, "DD-PBE0": -0.66, "HISS": -0.71, "HSE06, relaxed": -0.64}, "barrier_eV": {"r²SCAN": 1.24, "HSE06": 1.27, "DD-PBE0": 1.29, "HISS": 1.42, "HSE06, relaxed": 1.25}, "barrier's_range_across_methods": {"eV": 0.18, "percent_of_their_mean": 14}, "zero-point_change_eV": -0.08, "rates": {"100 °C": {"prefactor_THz": 760.0, "log10_of_the_rate_per_second": {"r²SCAN": -1.9, "HSE06": -2.3, "DD-PBE0": -2.6, "HISS": -4.3, "HSE06, relaxed": -1.9}, "range_in_decades": 2.5, "H's_rate_over_D's": 2.7}, "250 °C": {"prefactor_THz": 380.0, "log10_of_the_rate_per_second": {"r²SCAN": 2.6, "HSE06": 2.3, "DD-PBE0": 2.1, "HISS": 0.9, "HSE06, relaxed": 2.6}, "range_in_decades": 1.8, "H's_rate_over_D's": 2.0}, "400 °C": {"prefactor_THz": 280.0, "log10_of_the_rate_per_second": {"r²SCAN": 5.2, "HSE06": 4.9, "DD-PBE0": 4.8, "HISS": 3.8, "HSE06, relaxed": 5.1}, "range_in_decades": 1.4, "H's_rate_over_D's": 1.7}}}]}], "note_on_the_runs": "A run of rough relaxations has up to four, with the time of all and the steps of the longest.", "run_times": ["rough r²SCAN relaxations of a search, in our DFT code, 18 runs (168 atoms): 267 to 647 s each on 8 vCPUs (AMD EPYC, Intel Xeon).", "rough r²SCAN bands, with their saddles and descents, in our DFT code, 36 runs (168 atoms): 140 to 2,152 s each on 8 vCPUs (AMD EPYC).", "r²SCAN saddle search and single point, in our DFT code, 3 runs (168 atoms): 220 to 289 s each on 8 vCPUs (AMD EPYC).", "single points in HSE06, DD-PBE0, HISS, with the search for lower states, in our DFT code, 6 runs (168 atoms): 42 to 70 s each on one H200.", "HSE06 saddle search and single point, in our DFT code, 3 runs (168 atoms): 32 to 34 s each on one H200.", "r²SCAN relaxation and single point, in our DFT code, 3 runs (168 atoms): 212 to 322 s each on 8 vCPUs (AMD EPYC).", "HSE06 relaxation and single point, in our DFT code, 3 runs (168 atoms): 22 to 24 s each on one H200.", "the whole cell's rough r²SCAN force constants, by finite differences, in our DFT code, 4 runs (168 atoms): 166 to 211 s each on one H200."]}